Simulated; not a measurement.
{"material": "P6₃/mmc InSe(0001) on P6₃/mmc MnTe(0001)", "family": "junctions of semiconductors and insulators", "design": {"substrate": "MnTe", "film": "InSe", "fit": 1}, "method": "One abrupt interface between two stoichiometric slabs in vacuum, at 0 K, with the film strained to the substrate. Indices are on the axes of each space group's standard setting. Each crystal was relaxed beforehand in r²SCAN+rVV10 in VASP. The learned potential PET-MAD ranked its faces and endings, and with D3 chose the arrangement, and but for magnetic metals and some other magnets set the film's thinning and inner displacements and each slab's far face, which DFT holds as they are. r²SCAN+rVV10 in our DFT code (PAW, 480 eV, dipole correction) relaxed up to 6 Å on each side of the interface, and the same atoms of each slab alone, for up to three pairs of endings. The values are those of the pair with the highest work of separation less the cost of its two cuts, which is the potential's less what the bare slabs gain in DFT. Band edges are those of the unstrained bulk crystals in HSE06, plus any spin–orbit shift from r²SCAN in VASP, lined up by the atoms' potentials in each slab's middle, and followed to the interface along any field there.", "check_against_measurements": {"summary": "The valence offsets were compared with published measurements on 103 pairs, whatever face was measured, and the conduction offsets on 40, many of them derived from measured gaps. They were 0.91 and 0.93 eV off (root mean square). Half of the valence offsets were within 0.38 eV, but 19 missed by over 1 eV, and the worst by 3.9 eV. Sorted afterwards, those with a face that is said to be made neutral by a partly filled plane, or with a warning of a field, did no better than predicting no change, and those with a gap of over 6 eV were about 1.2 eV off. The work and the dipole are unchecked. About a fifth of the library was added after this comparison: most of its magnets, ordered alloys and semimetals, every crystal of over 24 atoms, and those with Pr, Nd or a noble gas.", "properties": {"valence offset": {"bar": "missed, with a mean error in a change of 0.92 eV, against a bar of 0.35 and 1.76 for predicting no change", "least_change_taken_as_resolved": "0.95 eV"}, "conduction offset": {"bar": "missed, with a mean error in a change of 0.70 eV, against a bar of 0.35 and 1.42 for predicting no change", "least_change_taken_as_resolved": "0.95 eV"}}}, "warnings": ["HSE06 can miss a magnet's gap by over 1 eV. It makes those of iron(III)'s and chromium(III)'s oxides too wide, and those of manganese(II)'s compounds too narrow.", "Nothing tests how far the two crystals would react in time, or whether this interface could be grown. Other faces, endings or oxygen contents can give very different values."], "caution": "Some of these results are doubtful; see the notes after them.", "substrate": {"formula": "MnTe", "space_group": "P6_3/mmc", "lattice_lengths_A": [4.113, 4.113, 6.571], "face": "(0001)", "cells_in_the_ending": 2, "outer_planes_before_relaxing": "Te, Mn₂ at 1.6 Å", "on_the_relaxed_bare_face": "each element's outermost atom lies at a depth of 0.0 Å for Te and 1.5 Å for Mn", "space_group_note": "The group is that without the spins. The cell was relaxed in a magnetic order of lower symmetry.", "hse06_gap_eV": 1.07, "r2scan_rvv10_gap_without_spin_orbit_coupling_eV": 0.75, "spin_orbit_coupling_included": true, "bare_ionisation_energy_eV": 5.45, "bare_electron_affinity_eV": 4.38}, "film": {"formula": "InSe", "space_group": "P6_3/mmc", "lattice_lengths_A": [4.026, 4.026, 16.911], "face": "(0001)", "cells_in_the_ending": 1, "outer_planes_before_relaxing": "Se, In at 1.3 Å", "on_the_relaxed_bare_face": "each element's outermost atom lies at a depth of 0.0 Å for Se and 1.2 Å for In", "note": "The lattice lengths are the unstrained crystal's, and the bare levels the strained film's.", "hse06_gap_eV": 1.12, "r2scan_rvv10_gap_without_spin_orbit_coupling_eV": 0.81, "spin_orbit_coupling_included": true, "bare_ionisation_energy_eV": 5.72, "bare_electron_affinity_eV": 4.59}, "fit": "2 cells of InSe(0001) on 2 of MnTe(0001), with [11-20] along [2-1-10], in 29.3 Å² and 52 atoms; the film is strained by +2.2% and +2.2% in the plane and −1.3% along its normal", "values": {"valence_offset_eV": -0.15, "conduction_offset_eV": -0.1, "work_of_separation_J_per_m2": 0.18, "shortest_distance_across_A": 4.0, "interface_dipole_eV": 0.12, "alignment": "between types I and II, as the two conduction edges are nearly level"}, "standard_errors": {}, "definitions": {"valence_offset_eV": "The film's valence edge less the substrate's.", "conduction_offset_eV": "The film's conduction edge less the substrate's.", "work_of_separation_J_per_m2": "The energy to part the interface into two relaxed slabs, with the film still strained.", "shortest_distance_across_A": "The shortest distance between an atom of the substrate and one of the film.", "interface_dipole_eV": "How far joining raises the film's levels against the substrate's, from where a common vacuum level puts them."}, "search": ["the learned potential PET-MAD, with D3's dispersion, relaxed 32 placings, and has a work of separation of 0.16 J/m² for this one", "MnTe(0001) is made neutral by a partly filled outer plane, and ends, before relaxing and in 2 cells of its face, in Te, Mn₂ at 1.6 Å", "InSe ends, before relaxing and in one cell of its face, in Se, In at 1.3 Å", "the potential has no spin, and was given Mg in place of Mn"], "other_endings": [], "bonding": "shortest distance across 4.00 Å (Se–Te, the film's atom first); contacts within 1.17 times their covalent radii and 0.7 Å of both atoms' shortest: none", "magnetism": ["bulk MnTe is antiferromagnetic, with 4.3 µB on Mn, which came lowest from 6 collinear starts in VASP's r²SCAN before it was relaxed, by 33 meV for each magnetic atom; longer and non-collinear orders weren't tried, and the real crystal's may differ", "in our DFT code's spheres, which differ from VASP's, its magnetic atoms nearest the interface have 4.3 to 4.4 µB on Mn, against 4.3 to 4.4 µB on Mn at the bare face; inside the slab they have 4.4 µB on Mn", "MnTe's cells are counted as magnetic ones, and its slab's moments needn't cancel", "MnTe's spin–orbit shifts are for one arbitrary direction of its spins", "with spins started as in the bulk, the joined cell has 10.0 µB, and its parts 10.0"], "moments_of_the_structures_atoms_bohr_magnetons": [0.01, 4.37, 4.46, -0.02, 0.03, -4.35, -4.42, 0.01, 0.0, 4.36, 4.36, -0.0, 0.0, -4.35, -4.35, -0.0, 0.0, 4.36, 4.35, 0.01, -0.0, -4.39, -4.31, -0.02, 0.03, 4.42, 4.32, 0.02, 0.0, 0.0, 0.0, 0.0, 0.0, 0.0, 0.0, 0.0, 0.0, 0.0, 0.0, 0.0, 0.0, 0.0, 0.0, 0.0, 0.0, 0.0, 0.0, 0.0, 0.0, -0.0, 0.0, -0.0], "structure": {"cell_A": [[-2.056, 3.562, 0.0], [-6.169, -3.562, 0.0], [0.0, 0.0, 64.0]], "symbols": "Te Mn Mn Te Te Mn Mn Te Te Mn Mn Te Te Mn Mn Te Te Mn Mn Te Te Mn Mn Te Te Mn Mn Te Se In In Se Se In In Se Se In In Se Se In In Se Se In In Se Se In In Se", "substrate_atoms": 28, "positions_from_the_learned_potential_A": [[-4.4, -2.54, 7.65], [-5.95, -3.43, 9.65], [-4.53, -0.23, 9.2], [-2.03, -1.17, 10.85], [-6.17, -1.19, 11.37], [-0.09, -0.05, 12.92], [-4.02, 0.06, 12.79], [-2.06, 1.19, 14.6], [-4.11, -2.37, 14.6], [0.0, 0.0, 16.24], [-4.11, 0.0, 16.24], [-4.11, 2.37, 17.88], [-6.17, -1.19, 17.88], [0.0, 0.0, 19.53], [-4.11, 0.0, 19.53], [-2.06, 1.19, 21.17], [-4.11, -2.37, 21.17], [0.0, 0.0, 22.81], [-4.11, 0.0, 22.81], [-4.11, 2.37, 24.45], [-6.17, -1.19, 24.45], [-0.1, -0.05, 26.25], [-4.03, 0.05, 26.12], [-2.07, 1.18, 28.2], [-4.11, -2.37, 27.68], [-5.76, -3.32, 29.85], [-4.3, -0.11, 29.37], [-5.86, -1.01, 31.38], [-5.91, 1.31, 56.35], [-3.86, 0.12, 55.13], [-3.86, 0.13, 52.33], [-5.91, 1.32, 51.11], [-3.86, 0.13, 48.0], [-5.91, 1.32, 46.78], [-5.91, 1.31, 43.98], [-3.85, 0.13, 42.76], [-5.91, 1.31, 39.65], [-3.85, 0.13, 38.44], [-3.85, 0.14, 35.65], [-5.89, 1.33, 34.43], [-1.8, 1.31, 56.35], [-7.97, 0.12, 55.13], [-7.97, 0.13, 52.33], [-1.8, 1.32, 51.11], [-7.97, 0.13, 48.0], [-1.8, 1.32, 46.78], [-1.8, 1.31, 43.98], [-7.97, 0.13, 42.76], [-1.79, 1.31, 39.65], [-7.96, 0.13, 38.42], [-7.96, 0.13, 35.61], [-1.81, 1.31, 34.4]], "relaxed_positions_A": [[-4.4, -2.54, 7.65], [-5.95, -3.43, 9.65], [-4.53, -0.23, 9.2], [-2.03, -1.17, 10.85], [-6.17, -1.19, 11.37], [-0.09, -0.05, 12.92], [-4.02, 0.06, 12.79], [-2.06, 1.19, 14.6], [-4.11, -2.37, 14.6], [0.0, 0.0, 16.24], [-4.11, 0.0, 16.24], [-4.11, 2.37, 17.88], [-6.17, -1.19, 17.88], [0.0, 0.0, 19.53], [-4.11, 0.0, 19.53], [-2.06, 1.19, 21.17], [-4.11, -2.37, 21.17], [0.0, 0.0, 22.81], [-4.11, 0.0, 22.81], [-4.11, 2.37, 24.45], [-6.17, -1.19, 24.45], [-0.1, -0.05, 26.23], [-4.04, 0.04, 26.08], [-2.08, 1.18, 28.09], [-4.1, -2.37, 27.59], [-5.76, -3.32, 29.69], [-4.29, -0.1, 29.23], [-5.86, -1.01, 31.17], [-5.91, 1.31, 56.33], [-3.85, 0.12, 55.11], [-3.85, 0.14, 52.31], [-5.91, 1.32, 51.09], [-3.85, 0.13, 47.98], [-5.91, 1.32, 46.76], [-5.91, 1.32, 43.96], [-3.85, 0.13, 42.74], [-5.9, 1.32, 39.63], [-3.85, 0.13, 38.42], [-3.85, 0.13, 35.64], [-5.9, 1.33, 34.41], [-1.8, 1.31, 56.33], [-7.97, 0.12, 55.11], [-7.97, 0.14, 52.31], [-1.8, 1.32, 51.09], [-7.97, 0.13, 47.98], [-1.8, 1.32, 46.76], [-1.79, 1.32, 43.96], [-7.96, 0.13, 42.74], [-1.79, 1.32, 39.63], [-7.96, 0.13, 38.41], [-7.96, 0.13, 35.61], [-1.8, 1.31, 34.39]], "largest_force_eV_per_A": 0.072}, "notes_on_the_results": {"warnings": ["MnTe's bare levels, and so the dipole, are those of its partly filled plane, and may be far from a real surface's. So may the line-up, where the crystals hardly bond."]}, "run_times": ["structure search with the learned potential PET-MAD and D3 (52 atoms): 142 s on 16 vCPUs (AMD EPYC).", "r²SCAN+rVV10 potentials and edges of a bulk crystal in our DFT code, 2 runs (4 to 8 atoms): 6 to 8 s each on 16 vCPUs (AMD EPYC, Intel Xeon).", "HSE06 band edges of a bulk crystal in our DFT code, 2 runs (4 to 8 atoms): 14 s each on 16 vCPUs (AMD EPYC, Intel Xeon).", "r²SCAN+rVV10 relaxation of a slab in our DFT code, 3 runs (24 to 52 atoms): 15 to 333 s each on 16 vCPUs (AMD EPYC, Intel Xeon).", "r²SCAN+rVV10 single point of a slab in our DFT code, 3 runs (24 to 52 atoms): 31 to 214 s each on 16 vCPUs (AMD EPYC)."]}